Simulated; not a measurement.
{"material": "Pmn2₁ Cu₂CdSiSe₄(110) on Pmc2₁ InGaN₂(110) [wurtzite (10-10)]", "family": "junctions of semiconductors and insulators", "design": {"substrate": "InGaN2", "film": "Cu2CdSiSe4", "fit": 1}, "method": "One abrupt interface between two stoichiometric slabs in vacuum, at 0 K, with the film strained to the substrate. Indices are on the axes of each space group's standard setting. Each crystal was relaxed beforehand in r²SCAN+rVV10 in VASP. The learned potential PET-MAD ranked its faces and endings, and with D3 chose the arrangement, and but for magnetic metals and some other magnets set the film's thinning and inner displacements and each slab's far face, which DFT holds as they are. r²SCAN+rVV10 in our DFT code (PAW, 480 eV, dipole correction) relaxed up to 6 Å on each side of the interface, and the same atoms of each slab alone, for up to three pairs of endings. The values are those of the pair with the highest work of separation less the cost of its two cuts, which is the potential's less what the bare slabs gain in DFT. Band edges are those of the unstrained bulk crystals in HSE06, plus any spin–orbit shift from r²SCAN in VASP, lined up by the atoms' potentials in each slab's middle, and followed to the interface along any field there.", "check_against_measurements": {"summary": "The valence offsets were compared with published measurements on 103 pairs, whatever face was measured, and the conduction offsets on 40, many of them derived from measured gaps. They were 0.91 and 0.93 eV off (root mean square). Half of the valence offsets were within 0.38 eV, but 19 missed by over 1 eV, and the worst by 3.9 eV. Sorted afterwards, those with a face that is said to be made neutral by a partly filled plane, or with a warning of a field, did no better than predicting no change, and those with a gap of over 6 eV were about 1.2 eV off. The work and the dipole are unchecked. About a fifth of the library was added after this comparison: most of its magnets, ordered alloys and semimetals, every crystal of over 24 atoms, and those with Pr, Nd or a noble gas.", "properties": {"valence offset": {"bar": "missed, with a mean error in a change of 0.92 eV, against a bar of 0.35 and 1.76 for predicting no change", "least_change_taken_as_resolved": "0.95 eV"}, "conduction offset": {"bar": "missed, with a mean error in a change of 0.70 eV, against a bar of 0.35 and 1.42 for predicting no change", "least_change_taken_as_resolved": "0.95 eV"}}}, "warnings": ["InGaN₂ is a small ordered cell, which stands for a crystal whose mixed atoms are usually disordered. Its gap and band edges may differ from a random one's by a few tenths of an eV.", "Nothing tests how far the two crystals would react in time, or whether this interface could be grown. Other faces, endings or oxygen contents can give very different values."], "caution": "Some of these results are doubtful; see the notes after them.", "substrate": {"formula": "InGaN2", "space_group": "Pmc2_1", "lattice_lengths_A": [3.341, 5.848, 5.45], "face": "(110)", "cells_in_the_ending": 1, "outer_planes_before_relaxing": "InGaN₂, InGaN₂ at 1.0 Å, InGaN₂ at 3.0 Å", "on_the_relaxed_bare_face": "each element's outermost atom lies at a depth of 0.0 Å for N, 0.1 Å for In and 0.4 Å for Ga", "hse06_gap_eV": 1.59, "r2scan_rvv10_gap_without_spin_orbit_coupling_eV": 0.82, "spin_orbit_coupling_included": true, "bare_ionisation_energy_eV": 5.95, "bare_electron_affinity_eV": 4.36}, "film": {"formula": "Cu2CdSiSe4", "space_group": "Pmn2_1", "lattice_lengths_A": [7.989, 6.775, 6.556], "face": "(110)", "cells_in_the_ending": 1, "outer_planes_before_relaxing": "CdSe, CuSe at 0.4 Å, CuSe at 1.3 Å, SiSe at 1.8 Å", "on_the_relaxed_bare_face": "each element's outermost atom lies at a depth of 0.0 Å for Se, 0.8 Å for Cd, 1.0 Å for Cu and 1.7 Å for Si", "note": "The lattice lengths are the unstrained crystal's, and the bare levels the strained film's.", "hse06_gap_eV": 1.57, "r2scan_rvv10_gap_without_spin_orbit_coupling_eV": 0.8, "spin_orbit_coupling_included": true, "bare_ionisation_energy_eV": 5.55, "bare_electron_affinity_eV": 3.98}, "fit": "1 cell of Cu₂CdSiSe₄(110) on 2 of InGaN₂(110), with [001] along [1-10], in 73.4 Å² and 208 atoms; the film is strained by +4.0% and +2.7% in the plane and −3.1% along its normal", "values": {"valence_offset_eV": 0.16, "conduction_offset_eV": 0.14, "work_of_separation_J_per_m2": 0.59, "shortest_distance_across_A": 1.87, "interface_dipole_eV": -0.24, "alignment": "between types I and II, as the two conduction edges are nearly level"}, "standard_errors": {}, "definitions": {"valence_offset_eV": "The film's valence edge less the substrate's.", "conduction_offset_eV": "The film's conduction edge less the substrate's.", "work_of_separation_J_per_m2": "The energy to part the interface into two relaxed slabs, with the film still strained.", "shortest_distance_across_A": "The shortest distance between an atom of the substrate and one of the film.", "interface_dipole_eV": "How far joining raises the film's levels against the substrate's, from where a common vacuum level puts them."}, "search": ["the learned potential PET-MAD, with D3's dispersion, relaxed 32 placings, and has a work of separation of 0.80 J/m² for this one", "InGaN₂ ends, before relaxing and in one cell of its face, in InGaN₂, InGaN₂ at 1.0 Å, InGaN₂ at 3.0 Å", "Cu₂CdSiSe₄ ends, before relaxing and in one cell of its face, in CdSe, CuSe at 0.4 Å, CuSe at 1.3 Å, SiSe at 1.8 Å", "InGaN₂'s indices are on its ordered cell's axes, and its (110) is the (10-10) face of its parent wurtzite"], "other_endings": [], "bonding": "shortest distance across 1.87 Å (Cu–N, the film's atom first); contacts within 1.17 times their covalent radii and 0.7 Å of both atoms' shortest: Cu–N 1.4 per nm² at 1.87 Å, Se–N 1.4 per nm² at 1.92 Å, Cd–N 1.4 per nm² at 2.20 Å, Cu–Ga 1.4 per nm² at 2.36 Å, Se–In 1.4 per nm² at 2.62 Å, Se–Ga 1.4 per nm² at 2.71 Å", "structure": {"cell_A": [[0.0, 6.736, 0.0], [-10.899, 0.0, 0.0], [0.0, 0.0, 60.48]], "symbols": "N In Ga N N Ga In N N In Ga N N Ga In N N In Ga N N Ga In N N In Ga N N Ga In N N In Ga N N Ga In N N In Ga N N Ga In N N In Ga N N Ga In N N In Ga N N Ga In N N In Ga N N Ga In N N In Ga N N Ga In N N In Ga N N Ga In N N In Ga N N Ga In N N In Ga N N Ga In N N In Ga N N Ga In N N In Ga N N Ga In N N In Ga N N Ga In N Cd Se Cu Se Cu Se Si Se Se Si Se Cu Se Cu Se Cd Cd Se Cu Se Cu Se Si Se Se Si Se Cu Se Cu Se Cd Cd Se Cu Se Cu Se Si Se Se Si Se Cu Se Cu Se Cd Cd Se Cu Se Cu Se Si Se Se Si Se Cu Se Cu Se Cd Cd Se Cu Se Cu Se Si Se Se Si Se Cu Se Cu Se Cd", "substrate_atoms": 128, "positions_from_the_learned_potential_A": [[-0.55, 2.8, 6.93], [-2.59, 2.74, 7.02], [-2.58, 6.05, 7.25], [-0.8, 5.94, 6.91], [-3.53, 4.49, 7.73], [-5.49, 4.43, 7.76], [-5.47, 0.95, 7.76], [-3.32, 0.94, 7.91], [-0.55, 4.47, 9.73], [-2.72, 4.39, 9.79], [-2.7, 0.98, 9.84], [-0.78, 0.87, 9.82], [-3.51, 6.16, 10.66], [-5.46, 6.08, 10.71], [-5.47, 2.64, 10.73], [-3.29, 2.58, 10.79], [-0.55, 6.12, 12.62], [-2.72, 6.06, 12.65], [-2.72, 2.63, 12.69], [-0.77, 2.55, 12.74], [-3.5, 1.09, 13.57], [-5.44, 1.0, 13.62], [-5.45, 4.31, 13.65], [-3.28, 4.25, 13.69], [-0.55, 1.04, 15.52], [-2.72, 0.98, 15.55], [-2.72, 4.29, 15.59], [-0.77, 4.2, 15.64], [-3.5, 2.75, 16.47], [-5.44, 2.66, 16.52], [-5.45, 5.96, 16.55], [-3.28, 5.91, 16.59], [-0.55, 2.7, 18.42], [-2.72, 2.64, 18.45], [-2.72, 5.95, 18.49], [-0.77, 5.86, 18.54], [-3.5, 4.4, 19.37], [-5.44, 4.32, 19.42], [-5.45, 0.88, 19.46], [-3.28, 0.83, 19.49], [-0.55, 4.36, 21.32], [-2.72, 4.3, 21.35], [-2.72, 0.87, 21.39], [-0.77, 0.78, 21.44], [-3.5, 6.06, 22.27], [-5.44, 5.97, 22.32], [-5.45, 2.54, 22.36], [-3.28, 2.49, 22.39], [-0.55, 6.03, 24.24], [-2.72, 5.98, 24.25], [-2.72, 2.53, 24.27], [-0.77, 2.45, 24.37], [-3.49, 0.99, 25.19], [-5.43, 0.89, 25.15], [-5.42, 4.22, 25.2], [-3.26, 4.15, 25.27], [-0.53, 0.96, 27.16], [-2.71, 0.98, 27.2], [-2.71, 4.15, 27.18], [-0.76, 4.12, 27.28], [-3.53, 2.69, 28.1], [-5.33, 2.54, 27.82], [-5.25, 5.85, 28.01], [-3.13, 5.81, 28.08], [-6.0, 2.8, 6.93], [-8.04, 2.74, 7.02], [-8.03, 6.05, 7.25], [-6.25, 5.94, 6.91], [-8.98, 4.49, 7.73], [-0.04, 4.43, 7.76], [-0.02, 0.95, 7.76], [-8.77, 0.94, 7.91], [-6.0, 4.47, 9.73], [-8.17, 4.39, 9.79], [-8.15, 0.98, 9.84], [-6.23, 0.87, 9.82], [-8.96, 6.16, 10.66], [-0.01, 6.08, 10.71], [-0.02, 2.64, 10.73], [-8.74, 2.58, 10.79], [-6.0, 6.12, 12.62], [-8.17, 6.06, 12.65], [-8.17, 2.63, 12.69], [-6.22, 2.55, 12.74], [-8.95, 1.09, 13.57], [-10.89, 1.0, 13.62], [-10.9, 4.31, 13.65], [-8.73, 4.25, 13.69], [-6.0, 1.04, 15.52], [-8.17, 0.98, 15.55], [-8.17, 4.29, 15.59], [-6.22, 4.2, 15.64], [-8.95, 2.75, 16.47], [-10.89, 2.66, 16.52], [-10.9, 5.96, 16.55], [-8.73, 5.91, 16.59], [-6.0, 2.7, 18.42], [-8.17, 2.64, 18.45], [-8.17, 5.95, 18.49], [-6.22, 5.86, 18.54], [-8.95, 4.4, 19.37], [-10.89, 4.32, 19.42], [-10.9, 0.88, 19.46], [-8.73, 0.83, 19.49], [-6.0, 4.36, 21.32], [-8.17, 4.3, 21.35], [-8.17, 0.87, 21.39], [-6.22, 0.78, 21.44], [-8.95, 6.06, 22.27], [-10.89, 5.97, 22.32], [-10.9, 2.54, 22.36], [-8.73, 2.49, 22.39], [-6.02, 6.02, 24.22], [-8.18, 5.97, 24.24], [-8.17, 2.52, 24.27], [-6.23, 2.45, 24.35], [-8.95, 1.0, 25.2], [-10.88, 0.9, 25.21], [-0.01, 4.23, 25.25], [-8.73, 4.13, 25.27], [-6.03, 0.9, 27.06], [-8.18, 0.82, 27.17], [-8.19, 4.24, 27.11], [-6.25, 4.13, 27.26], [-8.94, 2.65, 28.12], [-0.03, 2.56, 28.06], [-0.1, 5.89, 28.26], [-8.85, 5.76, 28.09], [-3.04, 1.76, 52.77], [-2.68, 6.03, 53.57], [-4.67, 5.22, 52.58], [-5.3, 2.99, 53.17], [-9.9, 1.74, 51.72], [-10.03, 6.27, 52.42], [-1.19, 5.47, 51.93], [-0.97, 3.13, 51.9], [-6.28, 6.51, 51.4], [-6.05, 2.08, 51.22], [-8.13, 3.03, 50.87], [-8.44, 5.5, 50.79], [-1.99, 6.29, 49.91], [-2.18, 2.02, 50.07], [-4.51, 2.68, 49.57], [-4.53, 5.39, 49.62], [-9.15, 2.02, 48.57], [-9.13, 6.06, 48.57], [-0.54, 5.35, 48.18], [-0.78, 2.92, 48.23], [-5.34, 2.01, 47.41], [-5.48, 6.32, 47.24], [-7.61, 5.43, 46.95], [-7.44, 3.11, 46.82], [-1.68, 6.49, 46.34], [-1.5, 2.07, 46.21], [-3.63, 2.95, 45.91], [-3.77, 5.38, 45.74], [-8.32, 6.31, 44.93], [-8.58, 2.02, 44.98], [-10.89, 2.71, 44.58], [-10.87, 5.41, 44.6], [-4.59, 2.02, 43.56], [-4.57, 6.06, 43.56], [-6.88, 5.35, 43.17], [-7.12, 2.92, 43.22], [-0.79, 2.01, 42.4], [-0.92, 6.32, 42.24], [-3.05, 5.43, 41.94], [-2.88, 3.11, 41.81], [-8.02, 6.49, 41.33], [-7.84, 2.07, 41.2], [-9.97, 2.95, 40.91], [-10.11, 5.38, 40.73], [-3.76, 6.31, 39.92], [-4.02, 2.02, 39.97], [-6.33, 2.71, 39.57], [-6.31, 5.41, 39.59], [-0.03, 2.02, 38.55], [-0.01, 6.06, 38.55], [-2.32, 5.35, 38.16], [-2.56, 2.92, 38.21], [-7.13, 2.01, 37.39], [-7.26, 6.32, 37.23], [-9.39, 5.43, 36.93], [-9.22, 3.11, 36.8], [-3.46, 6.49, 36.32], [-3.28, 2.07, 36.19], [-5.41, 2.95, 35.9], [-5.55, 5.38, 35.72], [-10.1, 6.31, 34.92], [-10.36, 2.02, 34.96], [-1.78, 2.69, 34.49], [-1.69, 5.36, 34.69], [-6.35, 2.04, 33.57], [-6.48, 6.08, 33.66], [-8.79, 5.42, 33.01], [-8.94, 2.97, 33.2], [-2.47, 2.05, 32.21], [-2.74, 6.36, 32.17], [-4.87, 5.51, 32.12], [-4.6, 3.24, 31.83], [-10.33, 6.53, 31.44], [-9.93, 2.03, 31.37], [-0.88, 2.97, 30.52], [-2.65, 5.91, 29.88], [-5.92, 6.6, 30.39], [-6.1, 2.21, 30.43], [-8.28, 2.82, 29.89], [-8.27, 5.5, 30.2]], "relaxed_positions_A": [[-0.55, 2.8, 6.93], [-2.59, 2.74, 7.02], [-2.58, 6.05, 7.25], [-0.8, 5.94, 6.91], [-3.53, 4.49, 7.73], [-5.49, 4.43, 7.76], [-5.47, 0.95, 7.76], [-3.32, 0.94, 7.91], [-0.55, 4.47, 9.73], [-2.72, 4.39, 9.79], [-2.7, 0.98, 9.84], [-0.78, 0.87, 9.82], [-3.51, 6.16, 10.66], [-5.46, 6.08, 10.71], [-5.47, 2.64, 10.73], [-3.29, 2.58, 10.79], [-0.55, 6.12, 12.62], [-2.72, 6.06, 12.65], [-2.72, 2.63, 12.69], [-0.77, 2.55, 12.74], [-3.5, 1.09, 13.57], [-5.44, 1.0, 13.62], [-5.45, 4.31, 13.65], [-3.28, 4.25, 13.69], [-0.55, 1.04, 15.52], [-2.72, 0.98, 15.55], [-2.72, 4.29, 15.59], [-0.77, 4.2, 15.64], [-3.5, 2.75, 16.47], [-5.44, 2.66, 16.52], [-5.45, 5.96, 16.55], [-3.28, 5.91, 16.59], [-0.55, 2.7, 18.42], [-2.72, 2.64, 18.45], [-2.72, 5.95, 18.49], [-0.77, 5.86, 18.54], [-3.5, 4.4, 19.37], [-5.44, 4.32, 19.42], [-5.45, 0.88, 19.46], [-3.28, 0.83, 19.49], [-0.55, 4.36, 21.32], [-2.72, 4.3, 21.35], [-2.72, 0.87, 21.39], [-0.77, 0.78, 21.44], [-3.5, 6.06, 22.27], [-5.44, 5.97, 22.32], [-5.45, 2.54, 22.36], [-3.28, 2.49, 22.39], [-0.54, 6.03, 24.23], [-2.71, 5.98, 24.25], [-2.71, 2.53, 24.28], [-0.76, 2.45, 24.36], [-3.48, 0.99, 25.17], [-5.42, 0.88, 25.17], [-5.42, 4.19, 25.25], [-3.25, 4.16, 25.25], [-0.55, 0.96, 27.14], [-2.74, 0.99, 27.2], [-2.71, 4.15, 27.17], [-0.75, 4.14, 27.28], [-3.52, 2.71, 28.04], [-5.39, 2.53, 28.08], [-5.27, 5.85, 28.02], [-3.13, 5.81, 28.09], [-6.0, 2.8, 6.93], [-8.04, 2.74, 7.02], [-8.03, 6.05, 7.25], [-6.25, 5.94, 6.91], [-8.98, 4.49, 7.73], [-0.04, 4.43, 7.76], [-0.02, 0.95, 7.76], [-8.77, 0.94, 7.91], [-6.0, 4.47, 9.73], [-8.17, 4.39, 9.79], [-8.15, 0.98, 9.84], [-6.23, 0.87, 9.82], [-8.96, 6.16, 10.66], [-0.01, 6.08, 10.71], [-0.02, 2.64, 10.73], [-8.74, 2.58, 10.79], [-6.0, 6.12, 12.62], [-8.17, 6.06, 12.65], [-8.17, 2.63, 12.69], [-6.22, 2.55, 12.74], [-8.95, 1.09, 13.57], [-10.89, 1.0, 13.62], [-10.9, 4.31, 13.65], [-8.73, 4.25, 13.69], [-6.0, 1.04, 15.52], [-8.17, 0.98, 15.55], [-8.17, 4.29, 15.59], [-6.22, 4.2, 15.64], [-8.95, 2.75, 16.47], [-10.89, 2.66, 16.52], [-10.9, 5.96, 16.55], [-8.73, 5.91, 16.59], [-6.0, 2.7, 18.42], [-8.17, 2.64, 18.45], [-8.17, 5.95, 18.49], [-6.22, 5.86, 18.54], [-8.95, 4.4, 19.37], [-10.89, 4.32, 19.42], [-10.9, 0.88, 19.46], [-8.73, 0.83, 19.49], [-6.0, 4.36, 21.32], [-8.17, 4.3, 21.35], [-8.17, 0.87, 21.39], [-6.22, 0.78, 21.44], [-8.95, 6.06, 22.27], [-10.89, 5.97, 22.32], [-10.9, 2.54, 22.36], [-8.73, 2.49, 22.39], [-6.01, 6.0, 24.2], [-8.17, 5.97, 24.26], [-8.16, 2.52, 24.28], [-6.22, 2.44, 24.34], [-8.93, 1.0, 25.22], [-10.87, 0.9, 25.21], [0.0, 4.22, 25.25], [-8.73, 4.12, 25.28], [-5.98, 0.89, 27.04], [-8.12, 0.85, 27.21], [-8.17, 4.23, 27.15], [-6.24, 4.13, 27.25], [-8.96, 2.65, 28.2], [-0.04, 2.56, 28.03], [-0.09, 5.92, 28.25], [-8.85, 5.78, 28.08], [-3.26, 1.7, 52.81], [-2.9, 5.98, 53.61], [-4.89, 5.17, 52.62], [-5.52, 2.94, 53.21], [-10.12, 1.69, 51.76], [-10.24, 6.21, 52.46], [-1.41, 5.42, 51.97], [-1.18, 3.08, 51.94], [-6.49, 6.45, 51.43], [-6.27, 2.03, 51.26], [-8.35, 2.98, 50.91], [-8.66, 5.44, 50.83], [-2.2, 6.24, 49.95], [-2.39, 1.97, 50.11], [-4.73, 2.62, 49.61], [-4.75, 5.33, 49.66], [-9.36, 1.96, 48.61], [-9.35, 6.0, 48.61], [-0.76, 5.29, 48.22], [-1.0, 2.87, 48.27], [-5.56, 1.95, 47.45], [-5.69, 6.26, 47.28], [-7.83, 5.38, 46.98], [-7.66, 3.06, 46.86], [-1.89, 6.43, 46.38], [-1.71, 2.01, 46.25], [-3.84, 2.89, 45.95], [-3.98, 5.33, 45.78], [-8.54, 6.25, 44.97], [-8.8, 1.96, 45.01], [-11.11, 2.65, 44.62], [-11.08, 5.35, 44.64], [-4.8, 1.96, 43.6], [-4.79, 6.0, 43.6], [-7.1, 5.29, 43.21], [-7.34, 2.87, 43.26], [-1.0, 1.95, 42.44], [-1.13, 6.26, 42.27], [-3.27, 5.38, 41.97], [-3.1, 3.06, 41.85], [-8.23, 6.43, 41.37], [-8.05, 2.01, 41.24], [-10.18, 2.89, 40.94], [-10.32, 5.33, 40.77], [-3.98, 6.25, 39.96], [-4.24, 1.96, 40.0], [-6.55, 2.65, 39.61], [-6.52, 5.35, 39.63], [-0.25, 1.96, 38.59], [-0.23, 6.0, 38.59], [-2.54, 5.29, 38.2], [-2.78, 2.87, 38.25], [-7.34, 1.95, 37.43], [-7.47, 6.26, 37.26], [-9.61, 5.38, 36.97], [-9.44, 3.06, 36.84], [-3.67, 6.43, 36.36], [-3.49, 2.01, 36.23], [-5.62, 2.89, 35.93], [-5.76, 5.33, 35.76], [-10.32, 6.25, 34.95], [-10.58, 1.96, 35.0], [-1.98, 2.64, 34.55], [-1.93, 5.33, 34.62], [-6.65, 2.01, 33.53], [-6.68, 6.05, 33.71], [-8.98, 5.39, 33.05], [-9.2, 2.94, 33.25], [-2.66, 2.0, 32.24], [-2.91, 6.3, 32.22], [-5.07, 5.46, 32.17], [-4.79, 3.19, 31.99], [-10.44, 6.5, 31.42], [-10.13, 2.04, 31.33], [-1.14, 2.88, 30.49], [-2.66, 5.84, 29.9], [-5.96, 6.63, 30.42], [-6.13, 2.27, 30.3], [-8.35, 2.81, 30.01], [-8.31, 5.52, 30.19]], "largest_force_eV_per_A": 0.056}, "notes_on_the_results": {"warnings": ["The joined cell has rearranged, moving an atom of Cu in Cu₂CdSiSe₄ by 1.8 Å, and another search could end elsewhere.", "The crystals have begun to react or mix, and the values include that. These atoms have lost at least half of their shortest bonds to their own crystal, and are bonded to the other: 1 Cu of Cu₂CdSiSe₄ (from Se to N)."]}, "run_times": ["structure search with the learned potential PET-MAD and D3 (208 atoms): 483 s on 16 vCPUs (AMD EPYC).", "r²SCAN+rVV10 potentials and edges of a bulk crystal in our DFT code, 2 runs (8 to 16 atoms): 4 to 9 s each on 16 vCPUs (AMD EPYC).", "HSE06 band edges of a bulk crystal in our DFT code, 2 runs (8 to 16 atoms): 16 to 22 s each on 16 vCPUs (AMD EPYC).", "r²SCAN+rVV10 relaxation of a slab in our DFT code, 4 runs (80 to 208 atoms): 114 to 3,900 s each on 16 vCPUs (AMD EPYC, Intel Xeon).", "r²SCAN+rVV10 single point of a slab in our DFT code, 3 runs (80 to 208 atoms): 63 to 722 s each on 16 vCPUs (AMD EPYC, Intel Xeon)."]}